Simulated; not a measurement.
{"formula": "Na8GeP4", "space_group": "Fd-3m", "property": "band gap", "method": {"name": "HSE06, without phonons or spin–orbit coupling, but for the values that name the coupling", "program": "dft", "known_error": "In our tests on 150 semiconductors to which it gave 1 to 4 eV, HSE06 missed the measured gap by 0.3 eV on average, and was up to about 1 eV too narrow in ionic ones."}, "notes": ["HSE06's band edges were sought on its k-mesh, at points where the ground state's bands lie at or near their edges, and where its own levels pointed to a narrower gap. So a place that symmetry doesn't fix is usually taken from those bands, and is only rough.", "Coordinates of k are in the reciprocal axes of the conventional cell."], "values": {"band_gap_eV": 1.04, "gap_type": "indirect", "valence_top_at": "near k = (0.28, 0.28, 0.06)", "conduction_bottom_at": "Γ", "least_direct_gap_eV": 1.08, "least_direct_gap_at": "Γ", "band_gap_with_spin_orbit_eV": 1.03}, "structure": {"origin_choice": 2, "cell": {"a": 13.375}, "sites": [["Na", "16c", 0, 0, 0], ["Na", "48f", 0.4, 0.125, 0.125], ["Ge", "8a", 0.125, 0.125, 0.125], ["P", "32e", 0.2288, 0.2288, 0.2288]], "relaxed_in": "r²SCAN", "starting_structure": "a guess, made by putting other elements into another crystal's structure, and relaxing or resizing it with learned potentials"}, "ground_state": {"method": "r²SCAN", "program": "dft", "energy_above_hull_meV_per_atom": 0, "band_gap_eV": 0.66, "magnetic_order": "none"}, "notes_on_the_results": {"notes": ["At their nearest, the two edges' k-points lie 0.19 Å⁻¹ apart.", "The gap with spin–orbit coupling is HSE06's, less the 0.01 eV that the coupling takes from the gap in r²SCAN on this structure."]}, "run_times": {"this_property": ["HSE06 single point with band energies (26 atoms, 3×3×3 k-mesh, bands at 4 k-points): 61 s on 16 vCPUs (Intel Xeon).", "r²SCAN+SOC single point with band energies (26 atoms, 3×3×3 k-mesh, with a search for the band edges over many further k-points): 20 s on 16 vCPUs (Intel Xeon).", "Together these used 22 vCPU-minutes.", "Of these, the runs added for a study of the band edges with spin–orbit coupling (methods run: r²SCAN+SOC) used 5.3 vCPU-minutes.", "A calculation may also rest on runs that weren't added for it."]}}